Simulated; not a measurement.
{"formula": "FrKF4", "space_group": "C2/c", "property": "Bader charges", "method": {"name": "r²SCAN, with Bader's analysis of the density", "program": "our DFT code", "known_error": "In our tests on over 100 crystals, our DFT code's and VASP's mean charges of an element differed by 0.01 e in the median, and by about 0.3 e at most, in perchlorates, where our DFT code's match a calculation with all the electrons."}, "notes": ["A Bader charge is not an oxidation state: in a salt it's usually smaller, and in an alloy it also counts how the atoms share the space.", "Our own script averages the atoms' charges, and gives any maximum of the density on a bond between two like atoms of a non-metal or metalloid to those atoms.", "The values leave out spin–orbit coupling.", "The remaining notes are on the crystal's structure and ground state.", "Nearly all the compounds of Fr from which the hull is built are copies of like elements' compounds, so a missing competing phase is likelier than usual.", "Where the moments lie on non-metals, the gap in r²SCAN can be far narrower than a hybrid functional's.", "With spin–orbit coupling a gap in r²SCAN is usually too narrow, so it needn't be nearer the real one than the gap without.", "r²SCAN can choose the wrong magnetic order, or give one to a crystal that really has none."], "structure": {"cell": {"a": 10.711, "b": 11.2, "c": 7.234, "beta": 133.74}, "sites": [["Fr", "4e", 0, 0.1404, 0.25], ["K", "4e", 0, 0.5418, 0.25], ["F", "8f", 0.135, 0.3586, 0.1927], ["F", "8f", 0.249, 0.0103, 0.2474]], "relaxed_in": "r²SCAN", "starting_structure": "a guess, made by putting other elements into another crystal's structure, with its cell estimated from like compounds, by learned potentials and a fit to DFT's volumes"}, "values": {"mean_charges_e": {"Fr": 0.98, "K": 0.91, "F": -0.47}, "mean_basin_volumes_Å3": {"Fr": 39.9, "K": 19.0, "F": 17.1}}, "ground_state": {"method": "r²SCAN", "program": "our DFT code", "energy_above_hull_meV_per_atom": 34, "magnetic_order": "antiferromagnetic"}, "notes_on_the_results": {"notes": ["The basins leave out 19% of the cell, where the density is under 0.001 electrons per bohr³."]}, "run_times": {"this_property": ["Our DFT code, r²SCAN single point with Bader charges (24 atoms, 64 k-points, spin-polarised): 56 s on 16 vCPUs (AMD EPYC)."]}}